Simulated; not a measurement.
{"formula": "RbBiP2S6", "space_group": "P2_1", "property": "band gap", "method": {"name": "HSE06, without phonons or spin–orbit coupling, but for the values that name the coupling", "program": "dft", "known_error": "In our tests on 56 compounds of Tl, Pb or Bi, HSE06 without spin–orbit coupling missed the measured gap by 0.5 eV on average, and was usually too wide."}, "notes": ["HSE06's band edges were sought on its k-mesh, at points where the ground state's bands lie at or near their edges, and where its own levels pointed to a narrower gap. So a place that symmetry doesn't fix is usually taken from those bands, and is only rough.", "The change that spin–orbit coupling makes to the gap is from HSE06 made self-consistent with it.", "In our tests on 16 gaps under 4 eV, HSE06 with the coupling was 0.2 eV narrower than measured on average, and it can be 1 eV narrower in an ionic crystal.", "Coordinates of k are in the reciprocal axes of the conventional cell."], "values": {"band_gap_eV": 3.18, "gap_type": "indirect", "valence_top_at": "zone-boundary point k = (0.5, 0, 0)", "conduction_bottom_at": "near k = (0.36, 0, 0.44)", "least_direct_gap_eV": 3.21, "least_direct_gap_at": "zone-boundary point k = (0.5, 0, 0)", "band_gap_with_spin_orbit_eV": 2.4, "least_direct_gap_with_spin_orbit_eV": 2.52}, "structure": {"cell": {"a": 6.689, "b": 7.351, "c": 10.148, "beta": 92.77}, "sites": [["Rb", "2a", 0.211, 0, 0.0012], ["Bi", "2a", 0.283, 0.2328, 0.4833], ["P", "2a", 0.1836, 0.7047, 0.3298], ["P", "2a", 0.2873, 0.4718, 0.2082], ["S", "2a", 0.0786, 0.2942, 0.7475], ["S", "2a", 0.0761, 0.2805, 0.2407], ["S", "2a", 0.1537, 0.5892, 0.5132], ["S", "2a", 0.3055, 0.5459, 0.0226], ["S", "2a", 0.4099, 0.8926, 0.3304], ["S", "2a", 0.4565, 0.89, 0.6881]], "relaxed_in": "r²SCAN+rVV10", "starting_structure": "a guess, made by putting other elements into another crystal's structure, and relaxing or resizing it with learned potentials"}, "ground_state": {"method": "r²SCAN+rVV10", "program": "dft", "energy_above_hull_meV_per_atom": 0, "band_gap_eV": 2.61, "band_gap_with_spin_orbit_eV": 1.9, "magnetic_order": "none"}, "notes_on_the_results": {"notes": ["At their nearest, the two edges' k-points lie 0.30 Å⁻¹ apart."]}, "run_times": {"this_property": ["HSE06 single point with band energies (20 atoms, 24 k-points, bands at 9 k-points): 44 s on 32 vCPUs (Intel Xeon).", "HSE06 single point with band energies (20 atoms, 8 k-points, bands at 2 k-points): 40 s on 16 vCPUs (Intel Xeon).", "HSE06+SOC single point with band energies (20 atoms, 8 k-points, bands at 2 k-points): 94 s on 32 vCPUs (Intel Xeon).", "Together these used 84 vCPU-minutes."]}}